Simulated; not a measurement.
{"subject": "a clean grain boundary", "material": "TiN (rock salt)", "boundary": "Σ3 (110)/(114)[1-10] asymmetric tilt boundary", "method": "Plane-wave PAW DFT in our DFT code, at 0 K, without vibrations or spin–orbit coupling. The cell is a periodic bicrystal of 104 atoms, with two equivalent boundaries about 13 Å apart. r²SCAN relaxed its atoms (to 0.01 eV/Å, from a shaken start in place of the program's test for saddles) and its third vector, with the other two held at r²SCAN's bulk lattice. The boundary's energy is the bicrystal's excess over the perfect crystal, on the same k-points in the plane. The work of separation is the energy to part one boundary into two faces in the same repeat, so it has no plastic work and no larger reconstruction. The faces are as the cut leaves them, and may keep part of the boundary. r²SCAN relaxed the faces on a coarser mesh, and their energy is on the bicrystal's. The values in PBEsol and RPBE are single points on r²SCAN's structures, scaled evenly to each method's own bulk volume. The bicrystal's mesh has 96 k-points, a Gaussian smearing of 0.15 eV is extrapolated to none, and the smooth cutoff's middle is 510 eV in r²SCAN, 480 eV in PBEsol and 480 eV in RPBE. The search for lower electronic states was on for these energies.", "search": "Potentials only proposed the structures. 689 trials, many with annealing, varied the grains' slide and the boundary's number of atoms, in repeats of up to 2 coincidence cells, at the crystal's own composition. Most ran on the learned potential NEP89, and the learned potential PET-MAD ranked the best. The first two searches, which were independent, ended on the same energy. r²SCAN relaxed 4 candidates, and this is the lowest that ended soundly, or the simplest within 0.003 J/m² plus 0.7% of it. The cut is the weakest that the potential found among 77 flat and wavy ones, with the two weakest compared in r²SCAN.", "lab_check": "Our energies of conducting compounds' boundaries have no lab check, as we found no usable measurement.", "our_tests": "These are of samples from all our crystals. Of 62 boundaries searched again, about three times as long and from other seeds, 4 fell by 3 to 5% in energy and no other by over 1%. In 30, grains 1.7 times as thick changed the energy by 1.3% on average (at most 6.5%), and the excess volume by 0.03 Å (10% of its mean). Relaxing 13 again, with no symmetry and the program's own tolerances and test for saddles, left 12 within 0.5%, while one grain of the other transformed. On six, VASP's r²SCAN was within 3% of our DFT code's in the work of separation, and in the energy within 4%, or 0.003 J/m² for a twin of 0.02.", "doubts": ["Its work of separation is an upper bound, as a larger repeat or a further search may find a weaker cut."], "geometry": {"disorientation_deg": 60.0, "lower_grain's_directions": {"x": "[1-10]", "y": "[00-1]"}, "r²SCAN_lattice_constants_A": [4.232, 4.232, 4.232], "in_series": ["the misorientation of the (111) twin, on other planes through [1-10], at 35.3° (the plane's inclination to (111))"]}, "boundary_energy_J_m2": {"r²SCAN": 1.814, "PBEsol": 1.937, "RPBE": 1.545}, "work_of_separation_J_m2": {"r²SCAN": 3.54, "PBEsol": 3.59, "RPBE": 2.68}, "agreement": "The methods agree on the sign of the boundary's energy, and span 22% of r²SCAN's value. The methods agree on the sign of the work of separation, and span 26% of r²SCAN's value.", "r²SCAN_form": {"about": "A bond joins unlike atoms within 2.64 Å, so any between like atoms go uncounted. An atom is disturbed if its nearest shells, of twelve or more atoms, lie, as a root mean square, over a tenth of the shortest bond from their places in either grain. A hole's radius is the distance from its middle to the nearest nucleus. Counts are for one boundary.", "excess_volume_A3_per_A2": 0.45, "repeat_in_coincidence_cells": 1, "repeat's_area_A2": 38.0, "the_boundary's_plane_is": "no mirror or glide plane", "disturbed_atoms_per_nm2": 52.6, "net_bonds_missing_per_nm2": 15.8, "bonds_cut_in_separation_per_nm2": 23.7, "shortest_distances_A": {"bicrystal": {"N–N": 2.57, "N–Ti": 1.97, "Ti–Ti": 2.88}, "bulk": {"N–N": 2.99, "N–Ti": 2.12, "Ti–Ti": 2.99}}, "roomiest_hole's_radius_A": {"bicrystal": 2.01, "bulk": 1.83}}, "r²SCAN_sites": {"about": "The 12 most disturbed of the boundary's unlike sites, and then the bulk's.", "columns": ["element", "height_over_the_boundary_A", "in_each_repeat", "bonds", "shortest_bond_A", "mean_bond_A", "voronoi_volume_A3", "bader_charge_e"], "rows": [["N", -0.3, 1, 4, 1.97, 2.01, 11.5, -1.6], ["Ti", -0.3, 1, 6, 2.13, 2.16, 10.2, 1.67], ["Ti", 1.16, 1, 5, 2.12, 2.14, 11.6, 1.47], ["N", -0.34, 1, 6, 2.05, 2.12, 9.4, -1.82], ["N", 0.23, 1, 6, 2.08, 2.13, 9.6, -1.84], ["Ti", -1.8, 1, 5, 2.03, 2.09, 10.7, 1.59], ["Ti", -0.34, 1, 4, 1.97, 2.06, 12.4, 1.51], ["N", -1.8, 1, 4, 1.97, 2.03, 12.1, -1.62], ["Ti", 1.59, 1, 6, 2.0, 2.11, 9.4, 1.97], ["N", 2.23, 1, 5, 2.09, 2.09, 11.0, -1.74], ["N", -1.81, 1, 6, 2.07, 2.11, 9.3, -1.8], ["Ti", -1.63, 1, 6, 1.97, 2.11, 9.4, 2.0], ["Ti", "bulk", null, 6, 2.12, 2.12, 9.5, 1.83], ["N", "bulk", null, 6, 2.12, 2.12, 9.5, -1.83]]}, "r²SCAN_other_forms": [{"repeat_in_coincidence_cells": 1, "boundary_energy_J_m2": 1.83, "excess_volume_A3_per_A2": 0.49}, {"repeat_in_coincidence_cells": 2, "boundary_energy_J_m2": 1.835, "excess_volume_A3_per_A2": 0.43}], "r²SCAN_structure": {"about": "The relaxed bicrystal, in Cartesian Å. One boundary lies at z = 13.42, and the other at about 1.", "cell": [[2.993, 0.0, 0.0], [0.0, 12.697, 0.0], [0.0, -0.312, 26.833]], "atoms": ["Ti 1.50 0.94 0.15", "N 0.00 12.24 0.73", "Ti 1.50 10.74 1.25", "N 1.50 4.40 1.26", "N 1.50 8.55 1.29", "Ti 1.50 6.37 1.30", "Ti 0.00 4.05 2.59", "N 0.00 6.39 2.68", "Ti 0.00 8.52 2.69", "N 0.00 2.09 2.76", "Ti 0.00 0.06 2.76", "N 0.00 10.59 2.77", "N 1.50 4.22 4.13", "Ti 1.50 2.11 4.17", "Ti 1.50 6.35 4.18", "N 1.50 0.01 4.20", "N 1.50 8.47 4.22", "Ti 1.50 10.59 4.23", "Ti 0.00 4.23 5.67", "Ti 0.00 0.01 5.67", "N 0.00 6.34 5.69", "N 0.00 2.12 5.69", "N 0.00 10.59 5.71", "Ti 0.00 8.45 5.73", "N 1.50 4.23 7.16", "Ti 1.50 2.12 7.18", "N 1.50 0.00 7.19", "Ti 1.50 6.35 7.19", "Ti 1.50 10.57 7.19", "N 1.50 8.46 7.21", "Ti 0.00 4.24 8.65", "N 0.00 2.11 8.66", "N 0.00 10.57 8.68", "N 0.00 6.36 8.69", "Ti 0.00 -0.01 8.70", "Ti 0.00 8.47 8.71", "Ti 1.50 2.11 10.14", "N 1.50 4.23 10.16", "N 1.50 -0.01 10.18", "Ti 1.50 6.35 10.20", "Ti 1.50 10.59 10.20", "N 1.50 8.47 10.24", "N 0.00 2.10 11.61", "Ti 0.00 -0.06 11.61", "N 0.00 10.61 11.62", "Ti 0.00 4.17 11.68", "N 0.00 6.31 11.70", "Ti 0.00 8.64 11.78", "Ti 1.50 6.33 13.08", "N 1.50 4.14 13.08", "N 1.50 8.30 13.11", "Ti 1.50 1.96 13.12", "N 0.00 0.46 13.65", "Ti 1.50 11.75 14.23", "Ti 0.00 4.07 14.57", "N 0.00 10.42 14.68", "Ti 1.50 8.94 15.00", "N 1.50 2.61 15.15", "Ti 0.00 1.22 15.58", "N 0.00 7.64 15.65", "N 1.50 12.50 16.10", "Ti 1.50 6.25 16.13", "N 0.00 4.80 16.57", "Ti 0.00 11.09 16.68", "Ti 1.50 3.38 17.07", "N 1.50 9.71 17.13", "N 0.00 1.96 17.59", "Ti 0.00 8.33 17.63", "N 1.50 6.90 18.10", "Ti 1.50 0.54 18.10", "Ti 0.00 5.48 18.58", "N 0.00 11.83 18.63", "N 1.50 4.07 19.08", "Ti 1.50 10.43 19.14", "Ti 0.00 2.67 19.59", "N 0.00 9.01 19.64", "N 1.50 1.25 20.08", "Ti 1.50 7.59 20.11", "N 0.00 6.19 20.60", "Ti 0.00 -0.16 20.60", "Ti 1.50 4.79 21.09", "N 1.50 11.13 21.13", "N 0.00 3.37 21.57", "Ti 0.00 9.72 21.62", "Ti 1.50 1.96 22.07", "N 1.50 8.31 22.12", "N 0.00 0.56 22.58", "Ti 0.00 6.90 22.63", "Ti 1.50 11.85 23.10", "N 1.50 5.49 23.11", "Ti 0.00 4.06 23.57", "N 0.00 10.42 23.62", "N 1.50 2.68 24.08", "Ti 1.50 9.00 24.14", "Ti 0.00 1.30 24.53", "N 0.00 7.59 24.64", "Ti 1.50 6.14 25.08", "N 1.50 -0.12 25.11", "N 0.00 4.74 25.56", "Ti 0.00 11.16 25.62", "N 1.50 9.77 26.06", "Ti 1.50 3.44 26.21", "N 0.00 1.97 26.52", "Ti 0.00 8.32 26.63"]}, "notes_on_the_results": {"doubts": ["In r²SCAN, PBEsol and RPBE the cleaved cell is spin-polarised."]}, "run_times": ["search for the boundary's low forms, on the learned potential NEP89 (in LAMMPS) and the learned potential PET-MAD, 2 runs: 408 to 463 s each on 16 vCPUs (AMD EPYC).", "r²SCAN relaxation of the bulk, in our DFT code (2 atoms): 16 s on 16 vCPUs (AMD EPYC).", "r²SCAN relaxation of one form of the boundary, with single points of it and of the perfect crystal, in our DFT code, 3 runs (100 to 104 atoms): 285 to 583 s each on 16 vCPUs (AMD EPYC).", "r²SCAN relaxation of one form of the boundary, with single points of it and of the perfect crystal, in our DFT code (200 atoms): 395 s on 32 vCPUs (AMD EPYC).", "r²SCAN single points of the bicrystal and the perfect crystal, in our DFT code, 3 runs (54 to 200 atoms): 680 to 1,538 s each on 32 vCPUs (AMD EPYC).", "search for the weakest cut, on the learned potential PET-MAD (104 atoms): 102 s on 16 vCPUs (AMD EPYC).", "r²SCAN relaxation and single point of the cleaved cell, in our DFT code, 2 runs (104 atoms): 1,981 to 3,936 s each on 32 vCPUs (AMD EPYC).", "PBEsol relaxation of the bulk, in our DFT code (2 atoms): 14 s on 16 vCPUs (AMD EPYC).", "PBEsol single points of the bicrystal and the perfect crystal, in our DFT code (54 atoms): 989 s on 16 vCPUs (AMD EPYC).", "PBEsol single point of the cleaved cell, in our DFT code (104 atoms): 351 s on 32 vCPUs (AMD EPYC).", "RPBE relaxation of the bulk, in our DFT code (2 atoms): 17 s on 16 vCPUs (AMD EPYC).", "RPBE single points of the bicrystal and the perfect crystal, in our DFT code (54 atoms): 1,595 s on 16 vCPUs (Intel Xeon).", "RPBE single point of the cleaved cell, in our DFT code (104 atoms): 486 s on 32 vCPUs (AMD EPYC)."]}